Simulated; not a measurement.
{"subject": "Segregation of Ag to the Σ9 (221)[1-10] symmetric tilt boundary of Mo (bcc)", "series": ["Guests at the Σ9 (221)[1-10] symmetric tilt boundary of Mo (bcc), in which the guest changes", "Ag at the grain boundaries of Mo (bcc), in which the boundary changes", "Ag at the Σ9 (221)[1-10] symmetric tilt boundary of bcc metals, in which the host changes"], "method": "Plane-wave PAW r²SCAN, at a cutoff of 450 eV, with no spin–orbit coupling, zero-point energy or entropy. The periodic cell has 144 sites and one guest for every 0.89 nm² of the boundary, 9.5 Å from its images. Its size is fixed, and its second boundary, whose atoms are held, is 12.9 Å away. The learned potential PET-MAD proposed forms at the boundary from 30 starts. r²SCAN relaxed 6 of those forms, mostly the likeliest to be lowest. The perfect crystal, in a cell of 128 sites, was searched likewise. The starts had the guest both on sites and in holes, and an atom that it replaces goes to the perfect crystal. A guest beside a vacancy wasn't tried, and a large one may lie lower there. Relaxations ran to 0.015 eV/Å, looser than the program's default, on 4 k-points with a Gaussian smearing of 0.25 eV. Each energy is a single point on 26 k-points, at a smearing of 0.15 eV, with a search for lower electronic states, extrapolated to no smearing. In those the program solves a few k-points and interpolates to the rest, which isn't its default, and the search's trials take a coarser mesh. The other cells' meshes are about as dense. The other methods are such single points on r²SCAN's lowest structures, scaled to their own volume of Mo: PBEsol (330 eV, lengths × 0.9932) and RPBE (330 eV, lengths × 1.008). Neighbours are an element's atoms up to 1.25 times as far as its nearest. A segregation energy is a form's energy less that of the guest's lowest form in the perfect crystal, so a negative one means that the boundary binds it. Whether the guest would dissolve or precipitate isn't tested.", "known_errors": "In our tests on 14 cases in metals, twice the area moved the lowest segregation energy by 0.04 eV on average (6% of the mean size, and at most 0.20 eV), and the change in the work of separation by 0.05 eV on average (5% of the mean size, and at most 0.39 eV). Harder searches on other potentials found a form over 0.05 eV lower, in the bulk or at the boundary, in none of 40 random cases, and on the faces in 1 of 40.", "lab_check": "This sort missed its lab check, of segregation energies in metals. Differences between guests' enthalpies in one metal were off by 0.43 eV, or 139% of their measured size. The median of three of our higher-energy boundaries stood for a polycrystal. Ours is the lowest site's energy at 0 K, while a measurement is made hot, and averages over many sites.", "clean_boundary": {"method": "r²SCAN", "crystal": "bcc", "sigma": 9, "disorientation_deg": 38.94, "energy_J_m2": 2.258, "excess_volume_A": 0.25, "work_of_separation_J_m2": 4.32, "roomiest_hole_radius_A": 2.11, "roomiest_hole_radius_in_the_bulk_A": 1.76, "repeat_in_coincidence_cells": 1, "found_by": "A search of 2,427 trials on interatomic potentials, ranked by the learned PET-MAD, varied the grains' slide, the boundary's number of atoms and its repeat, at the crystal's composition. r²SCAN relaxed the lowest candidates, and this is the lowest of those that ended soundly, or the simplest that ties with it. Another form lies within 3% of its energy."}, "in_the_perfect_crystal": [{"form": "in place of Mo", "r²SCAN": {"site_without_the_guest": {"neighbours": "14 Mo at a mean 2.91 Å", "Voronoi_volume_A3": 15.6}, "guest_to_neighbours_A": {"Mo": [2.79, 2.79, 2.79, 2.79, 2.79, 2.79, 2.79, 2.79, 3.11, 3.11, 3.12, 3.12, 3.12, 3.12]}, "guest_Voronoi_volume_A3": 16.3, "largest_move_of_the_host_A": 0.06, "guest_Bader_charge_e": -0.61}}], "at_the_boundary": [{"form": "in place of Mo, 0.8 Å from the plane", "such_places_per_nm2": 3.36, "r²SCAN": {"site_without_the_guest": {"neighbours": "11 Mo at a mean 2.83 Å", "Voronoi_volume_A3": 16.2}, "guest_to_neighbours_A": {"Mo": [2.59, 2.63, 2.73, 2.84, 2.84, 2.85, 2.88, 2.99, 2.99, 3.02, 3.02]}, "guest_Voronoi_volume_A3": 16.9, "largest_move_of_the_host_A": 0.12, "guest_Bader_charge_e": -0.77, "segregation_energy_eV": -1.13}}, {"form": "in place of Mo, 1.0 Å from the plane (the roomiest site)", "such_places_per_nm2": 3.36, "r²SCAN": {"site_without_the_guest": {"neighbours": "13 Mo at a mean 3.01 Å", "Voronoi_volume_A3": 18.6}, "guest_off_that_site_A": 0.35, "guest_to_neighbours_A": {"Mo": [2.86, 2.86, 2.86, 2.87, 2.88, 2.88, 3.13, 3.16, 3.21, 3.21, 3.23, 3.38, 3.51, 3.56, 3.57]}, "guest_Voronoi_volume_A3": 19.6, "largest_move_of_the_host_A": 0.11, "guest_Bader_charge_e": -0.37, "segregation_energy_eV": -1.11}}, {"form": "in place of Mo, 0.5 Å from the plane (the tightest site)", "such_places_per_nm2": 3.36, "r²SCAN": {"site_without_the_guest": {"neighbours": "10 Mo at a mean 2.74 Å", "Voronoi_volume_A3": 14.9}, "guest_to_neighbours_A": {"Mo": [2.5, 2.54, 2.64, 2.78, 2.79, 2.8, 2.88, 2.88, 2.91, 2.91, 3.06]}, "guest_Voronoi_volume_A3": 15.5, "largest_move_of_the_host_A": 0.14, "guest_Bader_charge_e": -0.83, "segregation_energy_eV": -0.98}}, {"form": "in place of Mo, 1.8 Å from the plane", "such_places_per_nm2": 3.36, "r²SCAN": {"site_without_the_guest": {"neighbours": "11 Mo at a mean 2.80 Å", "Voronoi_volume_A3": 15.4}, "guest_off_that_site_A": 0.31, "guest_to_neighbours_A": {"Mo": [2.59, 2.59, 2.77, 2.78, 2.86, 2.87, 2.95, 2.98, 2.98, 3.05, 3.05]}, "guest_Voronoi_volume_A3": 17.1, "largest_move_of_the_host_A": 0.86, "guest_Bader_charge_e": -0.73, "segregation_energy_eV": -0.87}}, {"form": "in place of Mo, 2.3 Å from the plane", "such_places_per_nm2": 3.36, "r²SCAN": {"site_without_the_guest": {"neighbours": "13 Mo at a mean 2.91 Å", "Voronoi_volume_A3": 16.4}, "guest_to_neighbours_A": {"Mo": [2.79, 2.81, 2.81, 2.82, 2.82, 2.84, 2.86, 2.86, 2.88, 3.1, 3.16, 3.2, 3.2, 3.25]}, "guest_Voronoi_volume_A3": 17.0, "largest_move_of_the_host_A": 0.1, "guest_Bader_charge_e": -0.55, "segregation_energy_eV": -0.86}}, {"form": "in place of Mo, 1.8 Å from the plane", "such_places_per_nm2": 3.36, "r²SCAN": {"site_without_the_guest": {"neighbours": "7 Mo at a mean 2.68 Å", "Voronoi_volume_A3": 16.2}, "guest_to_neighbours_A": {"Mo": [2.49, 2.62, 2.63, 2.73, 2.73, 2.93, 2.94, 3.02, 3.02]}, "guest_Voronoi_volume_A3": 16.9, "largest_move_of_the_host_A": 0.44, "guest_Bader_charge_e": -0.68, "segregation_energy_eV": -0.59}}], "lowest_form": {"segregation_energy_eV": {"r²SCAN": -1.13, "PBEsol": -1.06, "RPBE": -1.01}, "agreement": "The methods agree on the sign. In r²SCAN, PBEsol and RPBE the boundary binds the guest. They span 0.12 eV, or 11% of the largest."}, "cohesion": {"method": "The cell is parted at the weakest cut that was found for the clean boundary (others may be as weak) by 13 Å of vacuum, with a dipole correction, and relaxed. The change in the work of separation is the guest's energy on the faces less that in its lowest form at the boundary (Rice and Wang's measure), so a positive one strengthens it and a negative one embrittles it. This is ideal brittle parting, with no plasticity, and it matters only as far as the guest gathers there. r²SCAN relaxed 3 of the potential's forms on the faces. Some places that would also draw an added Mo atom out of the perfect crystal aren't counted for an added guest.", "lab_check": "This sort passed its lab check, of the sign of a guest's effect on cohesion in metals. Most of those measurements are loose, and the size of the change is unchecked.", "with_the_guest_in_its_lowest_form_on_or_just_under_either_face": {"form": "in place of Mo, 0.3 Å beyond the outermost plane of a face", "r²SCAN": {"site_without_the_guest": {"neighbours": "6 Mo at a mean 2.74 Å"}, "guest_off_that_site_A": 0.33, "guest_to_neighbours_A": {"Mo": [2.76, 2.88, 2.88, 2.93, 3.13, 3.16, 3.17]}, "largest_move_of_the_host_A": 0.14, "guest_Bader_charge_e": -0.38, "change_in_work_function_eV": 0.08, "segregation_energy_eV": -2.52}, "change_in_work_of_separation_eV_per_guest": {"r²SCAN": -1.39, "PBEsol": -1.38, "RPBE": -1.54}, "at_this_coverage": {"r²SCAN": {"J_m2": -0.25, "percent_of_the_clean_work": -5.8}}, "agreement": "The methods agree on the sign. In r²SCAN, PBEsol and RPBE it lowers the work of separation of the boundary. They span 0.16 eV, or 10% of the largest."}, "with_the_guest_left_where_that_cut_finds_it": "the same form"}, "structure": {"about": "The lowest form at the boundary, relaxed in r²SCAN, in Å, from the guest outwards. The boundary is normal to z.", "cell": [[6.684, 6.684, 0.0], [-6.684, 6.684, 0.0], [0.0, 0.0, 25.712]], "atoms": "Ag 0.00 0.00 0.00; Mo 0.00 0.35 2.57; Mo 0.00 -2.11 -1.57; Mo 0.00 0.97 -2.56; Mo -2.26 1.68 -0.38; Mo 2.26 1.68 -0.37; Mo 0.00 2.58 1.21; Mo 0.00 -2.60 1.25; Mo -2.19 -0.53 -1.97; Mo 2.19 -0.53 -1.97; Mo -2.24 -1.08 1.72; Mo 2.24 -1.08 1.72; Mo 0.00 3.28 -1.08; Mo -2.23 1.86 3.00; Mo 2.23 1.86 3.00; Mo -2.22 -3.44 -1.08; Mo 2.22 -3.44 -1.08; Mo 0.00 -1.30 -4.12; Mo 0.00 -1.80 3.99; Mo -4.42 0.15 -0.04; Mo 4.42 0.15 -0.04; Mo -2.22 2.43 -3.05; Mo 2.22 2.43 -3.05; Mo -2.21 -4.09 1.25; Mo 2.21 -4.09 1.25; Mo -2.22 4.12 1.28; Mo 2.23 4.12 1.28; Mo 0.00 3.42 3.53; Mo -2.23 -0.33 4.54; Mo 2.23 -0.33 4.54; Mo -2.24 -2.77 -3.61; Mo 2.24 -2.77 -3.61; Mo -4.44 -2.00 -1.49; Mo 4.44 -2.00 -1.49; Mo 0.00 -5.09 -0.36; Mo -2.22 0.20 -4.62; Mo -4.46 0.34 2.53; Mo 2.22 0.20 -4.62; Mo 4.46 0.34 2.53; Mo -4.44 0.94 -2.54; Mo 4.45 0.94 -2.54; Mo 0.00 1.16 5.11; Mo 0.00 -4.29 -3.07; Mo -2.23 -3.25 3.57; Mo 2.23 -3.25 3.57; Mo 0.00 3.93 -3.59; Mo 0.00 1.69 -5.16; Mo 0.00 -4.81 3.01; Mo 0.00 5.62 1.69; Mo -4.44 -1.29 -4.11; Mo 4.45 -1.28 -4.11; Mo -4.46 -1.82 3.98; Mo 4.46 -1.82 3.98; Mo 0.00 6.15 -1.96; Mo 2.23 2.64 5.60; Mo -2.23 2.64 5.60; Mo 0.00 -3.51 -5.69; Mo 0.00 -1.06 6.65; Mo 0.00 -0.54 -6.74; Mo -4.46 1.14 5.10; Mo 4.46 1.14 5.10; Mo -2.22 3.18 -5.69; Mo 2.22 3.18 -5.69; Mo -2.23 -2.02 -6.21; Mo 2.23 -2.02 -6.21; Mo 0.00 -4.04 5.61; Mo 2.23 -2.55 6.12; Mo -2.23 -2.55 6.12; Mo -4.45 1.68 -5.15; Mo 4.45 1.68 -5.15; Mo 0.00 4.14 6.12; Mo 2.23 0.42 7.17; Mo -2.23 0.42 7.17; Mo -2.22 0.95 -7.25; Mo 2.23 0.95 -7.25; Mo 0.00 4.66 -6.21; Mo 0.00 6.35 4.53; Mo 0.00 1.91 7.71; Mo 0.00 -6.48 -4.63; Mo -4.46 -1.06 6.65; Mo 4.46 -1.06 6.65; Mo -4.45 -0.54 -6.74; Mo 4.45 -0.54 -6.74; Mo 0.00 2.45 -7.77; Mo 0.00 -2.76 -8.32; Mo 0.00 -3.29 8.23; Mo -4.45 1.91 7.71; Mo 4.46 1.91 7.71; Mo -2.23 -4.23 -7.76; Mo 2.23 -4.23 -7.76; Mo -2.23 3.40 8.23; Mo 2.23 3.40 8.23; Mo -2.23 -1.79 8.74; Mo 2.23 -1.79 8.74; Mo -2.22 -1.28 -8.88; Mo 2.23 -1.28 -8.88; Mo 0.00 -5.73 -7.25; Mo 0.00 -0.32 9.27; Mo 0.00 0.17 -9.29; Mo -2.23 3.92 -8.32; Mo 2.23 3.92 -8.32; Mo 0.00 -6.26 7.17; Mo 0.00 4.89 8.74; Mo -2.23 1.18 9.81; Mo 2.23 1.18 9.81; Mo -2.23 1.73 -9.85; Mo 2.23 1.73 -9.85; Mo -4.46 -0.32 9.26; Mo 4.46 -0.32 9.26; Mo -4.45 0.17 -9.29; Mo 4.46 0.17 -9.29; Mo 0.00 5.40 -8.88; Mo 0.00 2.66 10.32; Mo 0.00 3.24 -10.34; Mo 0.00 -4.95 -9.85; Mo -2.23 -3.44 -10.34; Mo 2.23 -3.44 -10.34; Mo 0.00 -2.54 10.88; Mo 0.00 -5.50 9.81; Mo 2.23 -4.02 10.32; Mo -2.23 -4.02 10.32; Mo 0.00 -2.04 -11.16; Mo -2.23 -1.06 11.37; Mo 2.23 -1.06 11.37; Mo 0.00 0.99 -11.60; Mo 0.00 0.37 11.78; Mo -2.23 -0.52 -11.58; Mo 2.23 -0.52 -11.58; Mo -2.23 4.14 10.88; Mo 2.23 4.14 10.88; Mo -4.45 -2.04 -11.16; Mo 4.46 -2.04 -11.16; Mo -4.45 0.99 -11.60; Mo 4.46 0.99 -11.60; Mo -4.45 0.37 11.78; Mo 4.46 0.37 11.78; Mo 0.00 5.63 11.37; Mo -2.23 1.99 12.49; Mo 2.23 1.99 12.49; Mo 0.00 6.16 -11.58; Mo 0.00 3.46 12.80; Mo 0.00 -4.70 12.49; Mo -2.23 -3.22 12.80; Mo 2.23 -3.22 12.80"}, "run_times": ["relaxations with the learned potential PET-MAD, which propose the guest's sites, 3 runs (128 to 144 atoms): 97 to 129 s each on 16 vCPUs (AMD EPYC).", "r²SCAN relaxation, 13 runs (128 to 144 atoms): 177 to 687 s each on 8 vCPUs (AMD EPYC, Intel Xeon).", "r²SCAN single point, with a search for lower electronic states, in the DFT code, 2 runs (128 to 144 atoms): 340 to 1,186 s each on 16 vCPUs (AMD EPYC).", "r²SCAN single point, with a search for lower electronic states, in the DFT code, 2 runs (128 to 144 atoms): 37 to 61 s each on one H200.", "PBEsol stresses of the perfect crystal, for its lattice, in the DFT code (1 atoms): 5 s on 16 vCPUs (AMD EPYC).", "PBEsol single point, with a search for lower electronic states, in the DFT code (128 atoms): 274 s on 16 vCPUs (AMD EPYC).", "PBEsol single point, with a search for lower electronic states, in the DFT code, 3 runs (128 to 144 atoms): 20 to 27 s each on one H200.", "RPBE stresses of the perfect crystal, for its lattice, in the DFT code (1 atoms): 4 s on 16 vCPUs (AMD EPYC).", "RPBE single point, with a search for lower electronic states, in the DFT code (128 atoms): 205 s on 16 vCPUs (AMD EPYC).", "RPBE single point, with a search for lower electronic states, in the DFT code, 3 runs (128 to 144 atoms): 17 to 33 s each on one H100.", "r²SCAN single point, with a search for lower electronic states, in the DFT code, 7 runs (144 atoms): 39 to 69 s each on one H100.", "PBEsol single point, with a search for lower electronic states, in the DFT code, 2 runs (144 atoms): 29 to 30 s each on one H100.", "RPBE single point, with a search for lower electronic states, in the DFT code, 2 runs (144 atoms): 21 to 29 s each on one H200.", "r²SCAN relaxation, in which at least one calculation stopped for want of memory: 480 s on 8 vCPUs (AMD EPYC).", "r²SCAN relaxation (144 atoms): 19 s on one H200.", "r²SCAN relaxation, 4 runs (144 to 145 atoms): 18 to 26 s each on one H100."]}